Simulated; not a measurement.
{"formula": "Rb2HfSi2O7", "space_group": "P2_1/m", "property": "effective masses", "method": {"name": "r²SCAN without spin–orbit coupling or phonons, as the bare bands' conductivity masses, averaged over each edge's carriers at 300 K", "program": "The DFT code and BoltzTraP2 26.3.1", "known_error": "In our tests against HSE06 with spin–orbit coupling, r²SCAN's mean masses were 8% off for the electrons of 12 semiconductors and 13% off for the holes of nine, which were mostly too light."}, "notes": ["A carrier's mass is the harmonic mean over directions.", "The distance to the next band is the least at one k-point, among the states within 0.1 eV of the edge.", "The remaining notes are on the crystal's structure and ground state.", "The gap in r²SCAN is typically 20 to 30% too narrow, by our tests."], "structure": {"cell": {"a": 7.212, "b": 5.627, "c": 9.031, "beta": 107.71}, "sites": [["Rb", "2e", 0.185, 0.25, 0.0438], ["Rb", "2e", 0.3066, 0.25, 0.4682], ["Hf", "2e", 0.7705, 0.25, 0.2388], ["Si", "2e", 0.5682, 0.25, 0.8256], ["Si", "2e", 0.9054, 0.25, 0.6664], ["O", "2e", 0.691, 0.25, 0.6977], ["O", "2e", 0.7224, 0.25, 0.9979], ["O", "2e", 0.8478, 0.25, 0.4787], ["O", "4f", 0.0172, 0.0112, 0.7453], ["O", "4f", 0.4376, 0.0111, 0.7861]], "relaxed_in": "r²SCAN", "starting_structure": "a guess, made by putting other elements into another crystal's structure, and relaxing or resizing it with learned potentials"}, "values": {"electron_mass_mₑ": 0.54, "electron_masses_by_direction_mₑ": {"along [101]": 0.51, "along b": 0.51, "at 13° from [10−1]": 0.64}, "electron_density_of_states_mass_mₑ": 0.53, "effective_density_of_conduction_states_at_300_K_per_cm3": 9.7e+18, "conduction_bottom_at": "Γ", "distance_to_the_next_conduction_band_eV": 0.47, "hole_mass_mₑ": 2.5, "hole_masses_by_direction_mₑ": {"along b": 1.4, "along [101]": 2.2, "at 14° from [10−1]": 35}, "hole_density_of_states_mass_mₑ": 3.7, "effective_density_of_valence_states_at_300_K_per_cm3": 1.8e+20, "valence_top_at": "Γ", "distance_to_the_next_valence_band_eV": 0.01}, "ground_state": {"method": "r²SCAN", "program": "dft", "energy_above_hull_meV_per_atom": 0, "magnetic_order": "none"}, "run_times": {"this_property": ["r²SCAN single point with band energies, 5 runs (24 atoms, 24 k-points): from 8 s (bands at 48 k-points) to 43 s (bands at 320 k-points) on 16 vCPUs, summing to 1.7 min.", "BoltzTraP2, band interpolation and Boltzmann transport (24 atoms, 6 bands, 531 irreducible k-points): 4 s on 4 vCPUs (AMD EPYC).", "Together these used 27 vCPU-minutes."]}}